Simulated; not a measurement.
{"reaction": "Hf(N(CH3)2)3Cp + SiH(NH2)3 → HfH(N(CH3)2)3 + Si(NH2)3(cyclo[CHCHCHCHCH])", "site": "SiH(NH2)3 stands for a hydride on nitride. The surface is silicon nitride.", "what": "Exchange. It breaks Hf–C and Si–H, and makes Hf–H and Si–C.", "abbreviations": {"Cp": "cyclopentadienyl, C5H5"}, "about": "In area-selective deposition, unwanted growth often starts at a few sites or flaws of the surface that should stay bare. This is one first reaction at such a site, of a precursor, a fragment of one, an inhibitor, a co-reactant or a by-product. The second reactant is a small molecule that stands for one site of a surface, and its other groups only cap the bonds that would go on into the solid. It's free in the gas, so it lacks the solid's stiffness, crowding and neighbouring sites, and a cap that bends round and binds can set a value or a trend. Each molecule is taken as a monomer, though some dimerise, as many of Al's do. The entropies and rates are those of two free molecules, so they don't give a chance of sticking to a surface. The reaction was listed by rule, so the same pair may react faster in another way, and its molecules may never have been made. A complex may be held by a cap, and needn't be the lowest. Formulas show which atoms were joined at the start, and no multiple bonds.", "method": {"program": "PySCF 2.15.1, in Gaussian basis sets with density fitting. Elements beyond Kr have scalar-relativistic core potentials, and lighter ones no relativity.", "search": "The learned potential OrbMol-v2 searched each molecule's shapes, conformers and spins. It sought the path from random guesses with the bonds half made, and by drawing the free molecules together, and followed each saddle down on both sides. Isomers of one complex are taken to interconvert freely.", "structures": "The lowest few forms of each molecule and the lowest path's saddles were relaxed in ωB97X-D3(BJ), in def2-TZVP with def2-SVP on C and H. So were that path's intermediates, and the reactants' complex and the deepest one where the potential binds them by over 34 kJ/mol, in one whole spin. That functional also gave the harmonic vibrations (by finite differences), the dipoles, the Mayer bond orders and the Hirshfeld charges, whose free atoms are spherical, spin-restricted Hartree–Fock ones.", "energies": "Single points on those structures in def2-TZVPD, with no counterpoise correction. ωB97M-V is the main method, and each molecule has the spin that is lowest in it. Open shells are unrestricted, and so is a singlet saddle, pair's complex or molecule with a partly filled d shell, where ωB97X-D3(BJ) finds that lower. Those states were tested for stability only in that functional, from which the others start. The d⁰ molecules of Cr, Ru and Os were tested too, unless a doubt says otherwise, but are taken as open shells only where all four functionals prefer that by 8 kJ/mol or more, since exact exchange favours it. Other singlet molecules are restricted and untested. r²SCAN has no exact exchange, and usually puts barriers too low. Spin–orbit coupling is left out, but for the levels of free O, OH and halogen atoms, which are from separate first-order PBE0 runs in our DFT code.", "thermal_terms": "Ideal gases at 1 bar, of rigid rotors with unscaled harmonic vibrations, each in one conformer. The entropy of modes under about 100 cm⁻¹ is damped by Grimme's formula. All the methods share these terms.", "rates": "Transition-state theory from the free reactants over each saddle, with Eckart's tunnelling. That is in series with their meeting, as hard spheres 5 Å across, and with the products' parting, by detailed balance with such a meeting (or for a single product, with its falling apart at kT/h). They're forward rates, in the limit of high pressure, with any complex in a steady state. An error of 10 kJ/mol changes one eightfold at 300 °C. The shared entropies' error can be tenfold too, and isn't in the spread."}, "known_errors": ["Against measurements on small molecules, ωB97M-V missed three of our five marks. Its reaction enthalpies are off by 7 kJ/mol on average (8%) in 27 cases with no transition metal, which passed, and by 20 (24%) in 14 with one, which missed. Its 16 rates of abstraction are off threefold on average, which passed. Its 12 other rates are off twentyfold, and their changes between like cases by 106%, which missed. The worst are its only two of transition metals: Ti(NMe2)4 with NH3 is ten million times too slow, for no known reason, and Fe(CO)4 with H2, which changes spin, 20,000 times too fast. Its 20 activation energies are off by 7 kJ/mol (42%), which missed. In that order CCSD(T), which lacks that Ti case, is off by 6%, 16%, elevenfold, eightfold and 21%. Four more cases have no calculated rate. Nearly all the rates are of silanes and germanes, and none is of Mo, W, Ru, Rh or Ir, nor of an exchange between centres, a silylation, an addition to an oxo or a transfer of O.", "In 47 random cases with a rate, most of them small, a separate search from other random starts gave one over ten times higher in 1 (2%), by 300,000 times, and over ten times lower in 2.", "DFT refines only the potential's lowest saddle for a stage, unless that fails. ", "No site's model was checked against a measurement on a surface. So a small difference between two sites may be chance."], "molecules": {"Hf(N(CH3)2)3Cp": {"spin": "singlet", "reacting_bonds": ["Hf–C 2.51 Å, order 0.35; summed over that group's 5 donor atoms, 1.60"], "charges_e": ["Hf +0.63"], "dipole_D": 0.23, "symmetry_number": 1}, "SiH(NH2)3": {"spin": "singlet", "reacting_bonds": ["Si–H 1.49 Å, order 0.95"], "charges_e": ["Si +0.42"], "dipole_D": 1.11, "symmetry_number": 1}, "HfH(N(CH3)2)3": {"spin": "singlet", "reacting_bonds": ["Hf–H 1.90 Å, order 0.98"], "charges_e": ["Hf +0.61"], "dipole_D": 2.07, "symmetry_number": 3}, "Si(NH2)3(cyclo[CHCHCHCHCH])": {"spin": "singlet", "reacting_bonds": ["Si–C 1.91 Å, order 0.92"], "charges_e": ["Si +0.45"], "dipole_D": 1.3, "symmetry_number": 1}}, "reaction_enthalpy_at_298_K_kJ_mol": {"ωB97M-V": 150.9, "PW6B95-D3(BJ)": 160.0, "PBE0-D3(BJ)": 144.5, "r²SCAN-D4": 145.2, "range": "15.5 kJ/mol, 10% of their mean size", "signs": "agree"}, "of_which_zero_point_kJ_mol": -8.5, "reaction_entropy_at_298_K_J_mol_K": 21.8, "ωB97M-V_reaction_free_energy_at_1_bar_kJ_mol": {"100 °C": 143.0, "200 °C": 141.0, "300 °C": 139.1, "400 °C": 137.1}, "paths": [{"whole_spin": "singlet", "tries": 224, "path": "The lowest found. A lower one may exist.", "stages": [{"saddle_between": "the reactants' complex and the products' complex, by descents on the potential, whose saddle is like this one", "imaginary_mode_cm-1": "81i", "enthalpy_over_the_free_reactants_at_298_K_kJ_mol": {"ωB97M-V": 125.4, "PW6B95-D3(BJ)": 117.8, "PBE0-D3(BJ)": 113.7, "r²SCAN-D4": 116.1, "range": "11.7 kJ/mol, 10% of their mean size", "signs": "agree"}, "of_which_zero_point_kJ_mol": 8.0, "entropy_at_298_K_J_mol_K": -219.2, "parting": ["Hf–C 2.75 Å, order 0.25; summed over that group's 5 donor atoms, 0.38", "Si–H 1.63 Å, order 0.58"], "forming": ["Hf–H 2.11 Å, order 0.38", "Si–C 2.09 Å, order 0.74"], "other_bonds_between_the_two": ["Hf–Si 3.02 Å, order 0.25", "Hf–N 2.35 Å, order 0.46"], "charge_on_the_first_reactants_atoms_e": 0.02, "structure_Å": "Hf 0.00 0.00 0.00; C 1.95 -2.40 -0.01; H 2.18 -3.02 0.88; H 1.06 -2.81 -0.49; H 2.80 -2.51 -0.71; N 1.74 -1.01 0.36; C 2.92 -0.44 0.98; H 2.72 0.59 1.32; H 3.78 -0.40 0.28; H 3.24 -1.02 1.86; C 1.91 2.20 -1.27; H 2.60 1.76 -0.53; H 2.39 2.09 -2.26; H 1.84 3.29 -1.05; N 0.62 1.56 -1.23; C -0.28 2.13 -2.21; H 0.14 2.07 -3.23; H -1.24 1.58 -2.23; H -0.51 3.20 -2.01; C -2.17 -2.04 -1.22; H -1.94 -3.12 -1.35; H -2.91 -1.78 -2.00; H -2.66 -1.92 -0.24; N -0.98 -1.23 -1.32; C -0.36 -1.35 -2.63; H -1.04 -1.03 -3.44; H -0.06 -2.39 -2.84; H 0.55 -0.72 -2.69; C -2.99 1.07 -0.01; H -3.09 0.97 -1.09; C -2.01 1.76 0.67; H -1.24 2.39 0.22; C -2.21 1.59 2.11; H -2.05 2.47 2.75; C -3.48 0.86 2.21; H -3.98 0.58 3.14; C -3.90 0.50 0.96; H -4.78 -0.12 0.72; N -1.57 0.35 4.44; H -1.05 0.27 5.30; H -2.46 0.79 4.59; Si -0.73 0.35 2.91; H 0.21 1.09 1.80; N -1.14 -1.00 1.79; H -0.69 -1.87 2.05; H -2.13 -1.15 1.67; N 0.79 -0.10 3.64; H 1.64 -0.14 3.10; H 0.87 -0.60 4.51"}], "lowest_complexes_found": [{"what": "the products' complex", "enthalpy_over_the_free_reactants_at_298_K_kJ_mol": {"ωB97M-V": 60.2, "PW6B95-D3(BJ)": 68.3, "PBE0-D3(BJ)": 63.2, "r²SCAN-D4": 70.2, "range": "10.0 kJ/mol, 15% of their mean size", "signs": "agree"}, "entropy_at_298_K_J_mol_K": -231.3, "parting": ["Hf–C 4.42 Å, order 0.00", "Si–H 3.74 Å, order 0.00"], "forming": ["Hf–H 1.90 Å, order 1.00", "Si–C 2.01 Å, order 0.84"], "other_bonds_between_the_two": ["Hf–N 2.41 Å, order 0.36", "Hf–N 2.38 Å, order 0.38", "N–Si 1.98 Å, order 0.73"], "charge_on_the_first_reactants_atoms_e": -0.03}]}], "rates": {"°C": [100, 200, 300, 400], "log10_rate_constant_cm3_per_molecule_and_s": {"ωB97M-V": [-35.4, -31.6, -29.0, -27.2], "PW6B95-D3(BJ)": [-34.4, -30.7, -28.3, -26.6], "PBE0-D3(BJ)": [-33.8, -30.3, -28.0, -26.3], "r²SCAN-D4": [-34.1, -30.6, -28.2, -26.5], "range": [1.6, 1.3, 1.0, 0.9]}, "ωB97M-V_log10_chance_per_collision": [-25.9, -22.1, -19.6, -17.8], "ωB97M-V_limited_at_300_°C_by": "a saddle", "ωB97M-V_tunnelling_factor_at_the_highest_saddle": [1.0, 1.0, 1.0, 1.0]}, "doubts": ["Some of these results are doubtful; see the notes after them."], "notes_on_the_results": {"doubts": ["The highest saddle is also held by another of the model's groups (Hf–N 2.35 Å, order 0.46). Unless that is a neighbouring group of the site itself, a surface may not offer it, so the saddle may lie too low."]}, "run_times": ["search over shapes, conformers and spins, with the learned potential OrbMol-v2, 2 runs (29 to 38 atoms): 142 to 230 s each on 16 vCPUs (AMD EPYC).", "ωB97X-D3(BJ) relaxations and vibrations, and single points in four functionals, in PySCF, 2 runs (29 to 38 atoms): 1,679 to 7,710 s each on 16 vCPUs (AMD EPYC).", "search over shapes, conformers and spins, with the learned potential OrbMol-v2, 2 runs (11 to 20 atoms): 30 to 74 s each on 4 vCPUs (AMD EPYC).", "ωB97X-D3(BJ) relaxations and vibrations, and single points in four functionals, in PySCF, 2 runs (11 to 20 atoms): 147 to 1,189 s each on 8 vCPUs (AMD EPYC).", "search for a reaction's path, with the learned potential OrbMol-v2 (49 atoms): 6,281 s on 16 vCPUs (AMD EPYC).", "ωB97X-D3(BJ) saddle search and vibrations, and single points in four functionals, in PySCF (49 atoms): 14,590 s on 32 vCPUs (AMD EPYC).", "ωB97X-D3(BJ) relaxation of a complex, its vibrations, and single points in four functionals, in PySCF (49 atoms): 29,130 s on 32 vCPUs (Intel Xeon).", "search for a reaction's path, with the learned potential OrbMol-v2 (49 atoms): 5,670 s on 32 vCPUs (AMD EPYC)."]}